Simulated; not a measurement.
{"series": "Ordered monolayers: R = ethyl; bare Rh(111); 4.60 molecules per nm²", "what_changes": "the head", "about": "These values are gathered from the members' own records, and the series may have further members that aren't given here. A pair of members is compared in the methods that have both. The methods disagree on it if two put it in opposite orders, each by more than any stated margin, and it's otherwise too close to tell if one is within that margin. Signs are counted likewise. A percentage is null where the mean size is within the margin. Agreement between methods doesn't show that they're right.", "quantities": [{"quantity": "the energy of the equation, per molecule, in eV", "methods_and_checks": ["Plane-wave PAW DFT in VASP 6.6.1, at 0 K with no vibrations. rev-vdW-DF2 relaxed the structures, and r²SCAN+rVV10, optB88-vdW and BEEF-vdW are single points on those. These calculations missed our marks against measured monolayers, as their changes of work function are off by 69 to 87%, mostly too negative, and their energies are unchecked. A second, harder search of 55 random layers found a packing over 0.1 eV lower for 3 of them, by up to 0.3 eV (16%). It moved their changes of work function, which depend strongly on the packing, by about 0.14 eV (12%) on average, and by up to 1.6 eV."], "members": [{"member": "R–COOH → RCOO* + ½ H₂", "rev-vdW-DF2": -1.03, "r²SCAN+rVV10": -1.23, "optB88-vdW": -1.2, "BEEF-vdW": -0.67}, {"member": "R–PO(OH)₂ → RPO₃H* + ½ H₂", "rev-vdW-DF2": -1.55, "r²SCAN+rVV10": -1.89, "optB88-vdW": -1.72, "BEEF-vdW": -0.9}, {"member": "R–SH → RS* + ½ H₂", "rev-vdW-DF2": -2.02, "r²SCAN+rVV10": -2.19, "optB88-vdW": -2.02, "BEEF-vdW": -1.56}], "agreement": {"margin": 0.1, "all methods": {"on_each_member's_sign": {"agree": 3, "disagree": 0}, "on_each_pair's_order": {"agree": 3, "disagree": 0}}, "r²SCAN+rVV10 against rev-vdW-DF2": {"on_each_member's_sign": {"agree": 3, "disagree": 0}, "on_each_pair's_order": {"agree": 3, "disagree": 0}, "mean_difference": -0.237, "mean_absolute_difference_as_percent_of_the_mean_size": 15.4, "mean_absolute_difference_in_changes_between_members_as_percent_of_their_mean_size": 17.2}, "optB88-vdW against rev-vdW-DF2": {"on_each_member's_sign": {"agree": 3, "disagree": 0}, "on_each_pair's_order": {"agree": 3, "disagree": 0}, "mean_difference": -0.113, "mean_absolute_difference_as_percent_of_the_mean_size": 7.4, "mean_absolute_difference_in_changes_between_members_as_percent_of_their_mean_size": 17.2}, "BEEF-vdW against rev-vdW-DF2": {"on_each_member's_sign": {"agree": 3, "disagree": 0}, "on_each_pair's_order": {"agree": 3, "disagree": 0}, "mean_difference": 0.49, "mean_absolute_difference_as_percent_of_the_mean_size": 32.0, "mean_absolute_difference_in_changes_between_members_as_percent_of_their_mean_size": 29.3}}}, {"quantity": "the change of work function, in eV", "methods_and_checks": ["Plane-wave PAW DFT in VASP 6.6.1, at 0 K with no vibrations. rev-vdW-DF2 relaxed the structures, and r²SCAN+rVV10, optB88-vdW and BEEF-vdW are single points on those. These calculations missed our marks against measured monolayers, as their changes of work function are off by 69 to 87%, mostly too negative, and their energies are unchecked. A second, harder search of 55 random layers found a packing over 0.1 eV lower for 3 of them, by up to 0.3 eV (16%). It moved their changes of work function, which depend strongly on the packing, by about 0.14 eV (12%) on average, and by up to 1.6 eV."], "members": [{"member": "R–COOH → RCOO* + ½ H₂", "rev-vdW-DF2": -1.61, "r²SCAN+rVV10": -1.54, "optB88-vdW": -1.55, "BEEF-vdW": -1.4}, {"member": "R–PO(OH)₂ → RPO₃H* + ½ H₂", "rev-vdW-DF2": -2.41, "r²SCAN+rVV10": -2.3, "optB88-vdW": -2.36, "BEEF-vdW": -2.17}, {"member": "R–SH → RS* + ½ H₂", "rev-vdW-DF2": -1.76, "r²SCAN+rVV10": -1.7, "optB88-vdW": -1.72, "BEEF-vdW": -1.54}], "agreement": {"margin": 0.3, "all methods": {"on_each_member's_sign": {"agree": 3, "disagree": 0}, "on_each_pair's_order": {"agree": 2, "disagree": 0, "too_close_to_tell": 1}}, "r²SCAN+rVV10 against rev-vdW-DF2": {"on_each_member's_sign": {"agree": 3, "disagree": 0}, "on_each_pair's_order": {"agree": 2, "disagree": 0, "too_close_to_tell": 1}, "mean_difference": 0.08, "mean_absolute_difference_as_percent_of_the_mean_size": 4.2, "mean_absolute_difference_in_changes_between_members_as_percent_of_their_mean_size": 6.3}, "optB88-vdW against rev-vdW-DF2": {"on_each_member's_sign": {"agree": 3, "disagree": 0}, "on_each_pair's_order": {"agree": 2, "disagree": 0, "too_close_to_tell": 1}, "mean_difference": 0.05, "mean_absolute_difference_as_percent_of_the_mean_size": 2.6, "mean_absolute_difference_in_changes_between_members_as_percent_of_their_mean_size": 2.5}, "BEEF-vdW against rev-vdW-DF2": {"on_each_member's_sign": {"agree": 3, "disagree": 0}, "on_each_pair's_order": {"agree": 2, "disagree": 0, "too_close_to_tell": 1}, "mean_difference": 0.223, "mean_absolute_difference_as_percent_of_the_mean_size": 11.6, "mean_absolute_difference_in_changes_between_members_as_percent_of_their_mean_size": 3.8}}}]}